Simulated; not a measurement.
{"material": "Cc Ga₂Se₃(010) on P31c Si₃N₄(10-10)", "family": "junctions of semiconductors and insulators", "design": {"substrate": "Si3N4 P31c", "film": "Ga2Se3", "fit": 1}, "method": "One abrupt interface between two stoichiometric slabs in vacuum, at 0 K, with the film strained to the substrate. Indices are on the axes of each space group's standard setting. Each crystal was relaxed beforehand in r²SCAN+rVV10 in VASP. The learned potential PET-MAD ranked its faces and endings, and with D3 chose the arrangement, and but for magnetic metals and some other magnets set the film's thinning and inner displacements and each slab's far face, which DFT holds as they are. r²SCAN+rVV10 in our DFT code (PAW, 480 eV, dipole correction) relaxed up to 6 Å on each side of the interface, and the same atoms of each slab alone, for up to three pairs of endings. The values are those of the pair with the highest work of separation less the cost of its two cuts, which is the potential's less what the bare slabs gain in DFT. Band edges are those of the unstrained bulk crystals in HSE06, plus any spin–orbit shift from r²SCAN in VASP, lined up by the atoms' potentials in each slab's middle, and followed to the interface along any field there.", "check_against_measurements": {"summary": "The valence offsets were compared with published measurements on 103 pairs, whatever face was measured, and the conduction offsets on 40, many of them derived from measured gaps. They were 0.91 and 0.93 eV off (root mean square). Half of the valence offsets were within 0.38 eV, but 19 missed by over 1 eV, and the worst by 3.9 eV. Sorted afterwards, those with a face that is said to be made neutral by a partly filled plane, or with a warning of a field, did no better than predicting no change, and those with a gap of over 6 eV were about 1.2 eV off. The work and the dipole are unchecked. About a fifth of the library was added after this comparison: most of its magnets, ordered alloys and semimetals, every crystal of over 24 atoms, and those with Pr, Nd or a noble gas.", "properties": {"valence offset": {"bar": "missed, with a mean error in a change of 0.92 eV, against a bar of 0.35 and 1.76 for predicting no change", "least_change_taken_as_resolved": "0.95 eV"}, "conduction offset": {"bar": "missed, with a mean error in a change of 0.70 eV, against a bar of 0.35 and 1.42 for predicting no change", "least_change_taken_as_resolved": "0.95 eV"}}}, "known_limit": "Our DFT code often warns that a k-mesh, which is shifted off Γ, lacks the crystal's symmetry. For 107 bulk crystals with that warning, the HSE06 gaps were within 0.1 eV of VASP's. Its effect on the slabs is untested.", "warnings": ["Only those faces of Si₃N₄ that have small cells were tried, so it may have one of lower energy.", "Nothing tests how far the two crystals would react in time, or whether this interface could be grown. Other faces, endings or oxygen contents can give very different values."], "caution": "Some of these results are doubtful; see the notes after them.", "substrate": {"formula": "Si3N4", "space_group": "P31c", "lattice_lengths_A": [7.744, 7.744, 5.614], "face": "(10-10)", "cells_in_the_ending": 1, "outer_planes_before_relaxing": "Si, SiN at 0.7 Å, N₄ at 1.2 Å, Si at 1.7 Å (the cut goes through a plane of Si₂, and leaves it partly filled, with Si)", "on_the_relaxed_bare_face": "each element's outermost atom lies at a depth of 0.0 Å for Si and 0.1 Å for N", "hse06_gap_eV": 6.14, "r2scan_rvv10_gap_without_spin_orbit_coupling_eV": 5.31, "spin_orbit_coupling_included": false, "bare_ionisation_energy_eV": 6.66, "bare_electron_affinity_eV": 0.52}, "film": {"formula": "Ga2Se3", "space_group": "Cc", "lattice_lengths_A": [6.68, 11.665, 6.658], "face": "(010)", "cells_in_the_ending": 1, "outer_planes_before_relaxing": "GaSe₂, Ga₂Se₂ at 2.0 Å", "on_the_relaxed_bare_face": "each element's outermost atom lies at a depth of 0.0 Å for Se and 0.6 Å for Ga", "note": "The lattice lengths are the unstrained crystal's, and the bare levels the strained film's.", "hse06_gap_eV": 2.06, "r2scan_rvv10_gap_without_spin_orbit_coupling_eV": 1.6, "spin_orbit_coupling_included": true, "bare_ionisation_energy_eV": 5.83, "bare_electron_affinity_eV": 3.77}, "fit": "2 cells of Ga₂Se₃(010) on 2 of Si₃N₄(10-10), with [101] along [1-210], in 86.9 Å² and 248 atoms; the film is strained by +3.6% and −0.4% in the plane and −1.1% along its normal", "values": {"valence_offset_eV": 1.85, "conduction_offset_eV": -2.23, "work_of_separation_J_per_m2": 1.58, "shortest_distance_across_A": 1.9, "interface_dipole_eV": 1.02, "alignment": "straddling (type I), with the lower conduction edge in Ga₂Se₃ and the higher valence edge in Ga₂Se₃"}, "standard_errors": {}, "definitions": {"valence_offset_eV": "The film's valence edge less the substrate's.", "conduction_offset_eV": "The film's conduction edge less the substrate's.", "work_of_separation_J_per_m2": "The energy to part the interface into two relaxed slabs, with the film still strained.", "shortest_distance_across_A": "The shortest distance between an atom of the substrate and one of the film.", "interface_dipole_eV": "How far joining raises the film's levels against the substrate's, from where a common vacuum level puts them."}, "search": ["the learned potential PET-MAD, with D3's dispersion, relaxed 64 placings of 2 pairs of endings, and has a work of separation of 1.58 J/m² for this one", "Si₃N₄ ends, before relaxing and in one cell of its face, in Si, SiN at 0.7 Å, N₄ at 1.2 Å, Si at 1.7 Å (the cut goes through a plane of Si₂, and leaves it partly filled, with Si)", "Ga₂Se₃ ends, before relaxing and in one cell of its face, in GaSe₂, Ga₂Se₂ at 2.0 Å"], "other_endings": ["in the same DFT with Si₃N₄ ending in N₂, Si₂N at 0.5 Å, Si at 1.1 Å, Si at 1.7 Å (the cut goes through a plane of N₄, and leaves it partly filled, with N₂), which ranks 0.40 J/m² behind: valence offset +1.95 eV, conduction offset −2.14 eV, dipole −0.66 eV and work of separation 1.41 J/m², with a bare ionisation energy of 8.44 eV for Si₃N₄ and Ga–N nearest across (its joined cell's furthest atom, of Ga, moved 3.33 Å; less sure, for a rearranged joined cell, a rearranged bare slab and the start of a reaction or of mixing)"], "bonding": "shortest distance across 1.90 Å (Ga–N, the film's atom first); contacts within 1.17 times their covalent radii and 0.7 Å of both atoms' shortest: Ga–N 3.5 per nm² at 1.90–1.96 Å, Se–Si 2.3 per nm² at 2.19 Å", "structure": {"cell_A": [[0.0, 7.744, 0.0], [-11.227, 0.0, 0.0], [0.0, 0.0, 56.0]], "symbols": "Si Si N N N N N Si Si Si Si N N N N N N Si Si Si Si N N N N N Si Si Si Si N N N N N Si Si Si Si N N N N N N Si Si Si Si N N N N N Si Si Si Si N N N N N Si Si Si Si N N N N N N Si Si Si Si N N N N N Si Si Si Si N N N N N Si Si Si Si N N N N N N Si Si Si Si N N N N N Si Si Si Si N N N N N Si Si Si Si N N N N N N Si Si Si Si N N N N N Si Si Si Si N N N N N Si Si Si Si N N N N N N Si Si Si Si N N N N N Si Si Se Se Ga Se Ga Ga Se Ga Se Se Se Se Ga Se Ga Ga Se Ga Se Se Se Se Ga Se Ga Ga Se Ga Se Se Se Se Ga Se Ga Ga Se Ga Se Se Se Se Ga Se Ga Ga Se Ga Se Se Se Se Ga Se Ga Ga Se Ga Se Se Se Se Ga Se Ga Ga Se Ga Se Se Se Se Ga Se Ga Ga Se Ga Se Se", "substrate_atoms": 168, "positions_from_the_learned_potential_A": [[-0.04, 0.75, 7.03], [-2.97, 2.34, 7.66], [-4.02, 1.05, 7.18], [-1.34, 1.63, 7.51], [-3.43, 3.83, 7.31], [-5.53, 6.88, 7.52], [-2.66, 6.31, 7.88], [-3.93, 7.31, 8.14], [-1.16, 6.42, 8.64], [-1.21, 1.58, 9.32], [-2.96, 4.72, 8.63], [-1.27, 4.86, 9.32], [-2.72, 2.3, 9.47], [-4.03, 7.73, 9.81], [-1.15, 7.7, 9.82], [-5.45, 2.43, 9.81], [-4.15, 4.97, 9.94], [-0.03, 4.11, 10.25], [-4.01, 1.61, 10.34], [-4.0, 6.41, 10.89], [-1.17, 7.4, 11.49], [-5.39, 6.51, 11.91], [-2.6, 6.5, 11.89], [-0.32, 3.87, 11.98], [-4.08, 1.69, 12.06], [-1.28, 1.16, 12.36], [-0.0, 2.3, 12.63], [-0.0, 5.22, 13.02], [-2.81, 1.35, 13.18], [-2.81, 6.17, 13.57], [-4.08, 5.03, 13.84], [-1.28, 5.56, 14.14], [-3.12, 7.74, 14.22], [-5.4, 2.66, 14.32], [-2.59, 2.63, 14.34], [-3.97, 3.56, 14.75], [-1.17, 2.56, 15.33], [-1.17, 5.5, 15.88], [-2.81, 0.22, 15.9], [-1.28, 1.03, 16.15], [-2.59, 6.32, 16.43], [-3.97, 3.87, 16.45], [-1.16, 3.87, 16.45], [-5.4, 6.32, 16.47], [-4.08, 1.03, 16.76], [-0.0, 0.22, 17.0], [-3.97, 5.5, 17.03], [-3.97, 2.56, 17.57], [-1.17, 3.56, 18.15], [-5.4, 2.63, 18.57], [-2.59, 2.66, 18.59], [-0.32, 0.0, 18.69], [-4.08, 5.56, 18.76], [-1.28, 5.03, 19.07], [-0.0, 6.17, 19.34], [-0.0, 1.35, 19.72], [-2.81, 5.22, 19.89], [-2.81, 2.3, 20.27], [-4.08, 1.16, 20.54], [-1.26, 1.73, 20.85], [-3.12, 3.88, 20.95], [-5.4, 6.51, 21.02], [-2.59, 6.5, 21.02], [-3.98, 7.41, 21.43], [-1.18, 6.43, 22.03], [-1.2, 1.64, 22.58], [-2.8, 4.12, 22.65], [-1.31, 4.96, 22.99], [-2.64, 2.45, 23.1], [-4.02, 7.73, 23.1], [-1.21, 0.01, 23.1], [-5.53, 2.45, 23.47], [-4.08, 4.9, 23.53], [-0.08, 4.69, 24.24], [-3.98, 1.59, 23.66], [-4.01, 6.45, 24.31], [-1.18, 7.3, 24.78], [-5.43, 6.46, 25.27], [-2.72, 6.82, 25.33], [-0.45, 3.74, 25.65], [-4.11, 1.58, 25.38], [-1.27, 1.01, 25.75], [-0.14, 2.15, 25.25], [-2.92, 0.62, 26.18], [-5.66, 0.75, 7.03], [-8.59, 2.34, 7.66], [-9.63, 1.05, 7.18], [-6.95, 1.63, 7.51], [-9.04, 3.83, 7.31], [-11.15, 6.88, 7.52], [-8.28, 6.31, 7.88], [-9.55, 7.31, 8.14], [-6.77, 6.42, 8.64], [-6.82, 1.58, 9.32], [-8.57, 4.72, 8.63], [-6.88, 4.86, 9.32], [-8.33, 2.3, 9.47], [-9.64, 7.73, 9.81], [-6.77, 7.7, 9.82], [-11.06, 2.43, 9.81], [-9.76, 4.97, 9.94], [-5.64, 4.11, 10.25], [-9.63, 1.61, 10.34], [-9.61, 6.41, 10.89], [-6.79, 7.4, 11.49], [-11.0, 6.51, 11.91], [-8.21, 6.5, 11.89], [-5.93, 3.87, 11.98], [-9.7, 1.69, 12.06], [-6.89, 1.16, 12.36], [-5.61, 2.3, 12.63], [-5.61, 5.22, 13.02], [-8.42, 1.35, 13.18], [-8.42, 6.17, 13.57], [-9.7, 5.03, 13.84], [-6.89, 5.56, 14.14], [-8.74, 7.74, 14.22], [-11.01, 2.66, 14.32], [-8.2, 2.63, 14.34], [-9.59, 3.56, 14.75], [-6.78, 2.56, 15.33], [-6.78, 5.5, 15.88], [-8.42, 0.22, 15.9], [-6.89, 1.03, 16.15], [-8.2, 6.32, 16.43], [-9.58, 3.87, 16.45], [-6.78, 3.87, 16.45], [-11.01, 6.32, 16.47], [-9.7, 1.03, 16.76], [-5.61, 0.22, 17.0], [-9.59, 5.5, 17.03], [-9.59, 2.56, 17.57], [-6.78, 3.56, 18.15], [-11.01, 2.63, 18.57], [-8.2, 2.66, 18.59], [-5.93, 0.0, 18.69], [-9.7, 5.56, 18.76], [-6.89, 5.03, 19.07], [-5.61, 6.17, 19.34], [-5.61, 1.35, 19.72], [-8.42, 5.22, 19.89], [-8.42, 2.3, 20.27], [-9.7, 1.16, 20.54], [-6.87, 1.72, 20.87], [-8.75, 3.88, 20.94], [-11.01, 6.5, 21.02], [-8.19, 6.5, 21.02], [-9.59, 7.4, 21.42], [-6.78, 6.43, 22.04], [-6.82, 1.62, 22.59], [-8.46, 4.1, 22.64], [-6.92, 4.92, 22.91], [-8.25, 2.44, 23.1], [-9.58, 7.71, 23.08], [-6.77, 7.74, 23.15], [-11.15, 2.36, 23.46], [-9.65, 4.88, 23.6], [-5.66, 4.23, 23.88], [-9.6, 1.58, 23.63], [-9.56, 6.47, 24.3], [-6.77, 7.37, 24.86], [-11.11, 6.28, 25.01], [-8.33, 6.89, 25.39], [-5.97, 3.87, 25.56], [-9.75, 1.55, 25.34], [-6.9, 1.1, 25.81], [-5.7, 2.22, 25.47], [-8.56, 0.7, 26.21], [-0.59, 2.55, 48.97], [-0.69, 6.24, 48.8], [-7.21, 4.45, 48.34], [-3.39, 4.42, 47.03], [-4.87, 2.5, 46.92], [-10.57, 2.48, 46.93], [-9.03, 4.41, 46.76], [-1.94, 4.26, 45.04], [-0.61, 2.34, 44.95], [-0.68, 6.41, 44.92], [-3.48, 4.47, 43.12], [-9.05, 4.25, 43.09], [-4.73, 2.33, 43.04], [-0.56, 2.46, 41.25], [-2.08, 0.53, 41.18], [-2.08, 4.4, 41.1], [-0.57, 6.33, 41.04], [-4.73, 6.21, 39.25], [-3.43, 4.25, 39.19], [-9.09, 4.47, 39.17], [-0.67, 2.53, 37.35], [-0.63, 6.19, 37.33], [-7.54, 4.27, 37.27], [-3.37, 4.4, 35.48], [-4.89, 2.47, 35.42], [-10.5, 2.46, 35.34], [-8.99, 4.4, 35.27], [-1.92, 4.27, 33.48], [-0.63, 2.32, 33.43], [-0.67, 6.41, 33.4], [-3.61, 4.59, 31.68], [-9.04, 4.23, 31.59], [-4.74, 2.37, 31.49], [-0.65, 2.84, 29.48], [-1.99, 0.78, 29.7], [-2.37, 4.61, 29.62], [-0.65, 6.41, 29.54], [-5.37, 5.24, 26.8], [-3.35, 4.22, 27.54], [-8.88, 4.38, 27.42], [-6.2, 6.43, 48.97], [-6.3, 2.36, 48.8], [-1.6, 0.58, 48.34], [-9.0, 0.55, 47.03], [-10.49, 6.37, 46.92], [-4.96, 6.36, 46.93], [-3.42, 0.54, 46.76], [-7.55, 0.39, 45.04], [-6.22, 6.21, 44.95], [-6.29, 2.53, 44.92], [-9.09, 0.6, 43.12], [-3.44, 0.38, 43.09], [-10.35, 6.21, 43.04], [-6.18, 6.33, 41.25], [-7.7, 4.4, 41.18], [-7.69, 0.53, 41.1], [-6.18, 2.46, 41.04], [-10.34, 2.33, 39.25], [-9.05, 0.38, 39.19], [-3.48, 0.6, 39.17], [-6.28, 6.41, 37.35], [-6.25, 2.32, 37.33], [-1.92, 0.4, 37.27], [-8.98, 0.52, 35.48], [-10.5, 6.34, 35.42], [-4.89, 6.34, 35.34], [-3.37, 0.53, 35.27], [-7.53, 0.4, 33.48], [-6.24, 6.19, 33.43], [-6.28, 2.53, 33.4], [-9.0, 0.51, 31.56], [-3.21, 0.61, 31.72], [-10.34, 6.16, 31.49], [-6.17, 6.01, 29.16], [-7.9, 4.28, 29.56], [-7.49, 0.29, 29.59], [-6.22, 2.38, 29.51], [-11.14, 4.05, 27.45], [-9.38, 0.58, 28.24], [-3.72, 0.36, 28.2]], "relaxed_positions_A": [[-0.04, 0.75, 7.03], [-2.97, 2.34, 7.66], [-4.02, 1.05, 7.18], [-1.34, 1.63, 7.51], [-3.43, 3.83, 7.31], [-5.53, 6.88, 7.52], [-2.66, 6.31, 7.88], [-3.93, 7.31, 8.14], [-1.16, 6.42, 8.64], [-1.21, 1.58, 9.32], [-2.96, 4.72, 8.63], [-1.27, 4.86, 9.32], [-2.72, 2.3, 9.47], [-4.03, 7.73, 9.81], [-1.15, 7.7, 9.82], [-5.45, 2.43, 9.81], [-4.15, 4.97, 9.94], [-0.03, 4.11, 10.25], [-4.01, 1.61, 10.34], [-4.0, 6.41, 10.89], [-1.17, 7.4, 11.49], [-5.39, 6.51, 11.91], [-2.6, 6.5, 11.89], [-0.32, 3.87, 11.98], [-4.08, 1.69, 12.06], [-1.28, 1.16, 12.36], [-0.0, 2.3, 12.63], [-0.0, 5.22, 13.02], [-2.81, 1.35, 13.18], [-2.81, 6.17, 13.57], [-4.08, 5.03, 13.84], [-1.28, 5.56, 14.14], [-3.12, 7.74, 14.22], [-5.4, 2.66, 14.32], [-2.59, 2.63, 14.34], [-3.97, 3.56, 14.75], [-1.17, 2.56, 15.33], [-1.17, 5.5, 15.88], [-2.81, 0.22, 15.9], [-1.28, 1.03, 16.15], [-2.59, 6.32, 16.43], [-3.97, 3.87, 16.45], [-1.16, 3.87, 16.45], [-5.4, 6.32, 16.47], [-4.08, 1.03, 16.76], [-0.0, 0.22, 17.0], [-3.97, 5.5, 17.03], [-3.97, 2.56, 17.57], [-1.17, 3.56, 18.15], [-5.4, 2.63, 18.57], [-2.59, 2.66, 18.59], [-0.32, 0.0, 18.69], [-4.08, 5.56, 18.76], [-1.28, 5.03, 19.07], [-0.0, 6.17, 19.34], [-0.0, 1.35, 19.72], [-2.81, 5.22, 19.89], [-2.81, 2.3, 20.27], [-4.08, 1.16, 20.54], [-1.26, 1.72, 20.86], [-3.11, 3.88, 20.95], [-5.4, 6.51, 21.02], [-2.59, 6.5, 21.03], [-3.98, 7.41, 21.44], [-1.18, 6.42, 22.04], [-1.21, 1.63, 22.59], [-2.81, 4.12, 22.65], [-1.32, 4.96, 23.0], [-2.64, 2.45, 23.1], [-4.03, 7.73, 23.11], [-1.22, 0.0, 23.11], [-5.53, 2.45, 23.48], [-4.09, 4.9, 23.53], [-0.08, 4.68, 24.25], [-3.98, 1.59, 23.68], [-4.01, 6.45, 24.32], [-1.18, 7.3, 24.79], [-5.44, 6.44, 25.27], [-2.73, 6.83, 25.34], [-0.44, 3.75, 25.67], [-4.11, 1.56, 25.39], [-1.27, 1.01, 25.77], [-0.14, 2.16, 25.26], [-2.91, 0.62, 26.21], [-5.66, 0.75, 7.03], [-8.59, 2.34, 7.66], [-9.63, 1.05, 7.18], [-6.95, 1.63, 7.51], [-9.04, 3.83, 7.31], [-11.15, 6.88, 7.52], [-8.28, 6.31, 7.88], [-9.55, 7.31, 8.14], [-6.77, 6.42, 8.64], [-6.82, 1.58, 9.32], [-8.57, 4.72, 8.63], [-6.88, 4.86, 9.32], [-8.33, 2.3, 9.47], [-9.64, 7.73, 9.81], [-6.77, 7.7, 9.82], [-11.06, 2.43, 9.81], [-9.76, 4.97, 9.94], [-5.64, 4.11, 10.25], [-9.63, 1.61, 10.34], [-9.61, 6.41, 10.89], [-6.79, 7.4, 11.49], [-11.0, 6.51, 11.91], [-8.21, 6.5, 11.89], [-5.93, 3.87, 11.98], [-9.7, 1.69, 12.06], [-6.89, 1.16, 12.36], [-5.61, 2.3, 12.63], [-5.61, 5.22, 13.02], [-8.42, 1.35, 13.18], [-8.42, 6.17, 13.57], [-9.7, 5.03, 13.84], [-6.89, 5.56, 14.14], [-8.74, 7.74, 14.22], [-11.01, 2.66, 14.32], [-8.2, 2.63, 14.34], [-9.59, 3.56, 14.75], [-6.78, 2.56, 15.33], [-6.78, 5.5, 15.88], [-8.42, 0.22, 15.9], [-6.89, 1.03, 16.15], [-8.2, 6.32, 16.43], [-9.58, 3.87, 16.45], [-6.78, 3.87, 16.45], [-11.01, 6.32, 16.47], [-9.7, 1.03, 16.76], [-5.61, 0.22, 17.0], [-9.59, 5.5, 17.03], [-9.59, 2.56, 17.57], [-6.78, 3.56, 18.15], [-11.01, 2.63, 18.57], [-8.2, 2.66, 18.59], [-5.93, 0.0, 18.69], [-9.7, 5.56, 18.76], [-6.89, 5.03, 19.07], [-5.61, 6.17, 19.34], [-5.61, 1.35, 19.72], [-8.42, 5.22, 19.89], [-8.42, 2.3, 20.27], [-9.7, 1.16, 20.54], [-6.87, 1.72, 20.87], [-8.74, 3.88, 20.94], [-11.02, 6.5, 21.02], [-8.19, 6.5, 21.02], [-9.59, 7.4, 21.43], [-6.79, 6.43, 22.04], [-6.82, 1.62, 22.6], [-8.46, 4.1, 22.65], [-6.92, 4.92, 22.92], [-8.25, 2.44, 23.1], [-9.57, 7.71, 23.08], [-6.77, 7.74, 23.16], [-11.15, 2.37, 23.47], [-9.65, 4.88, 23.6], [-5.66, 4.25, 23.91], [-9.6, 1.58, 23.64], [-9.57, 6.47, 24.31], [-6.77, 7.37, 24.87], [-11.11, 6.27, 25.01], [-8.33, 6.9, 25.39], [-5.95, 3.87, 25.59], [-9.75, 1.55, 25.35], [-6.9, 1.1, 25.83], [-5.7, 2.22, 25.5], [-8.56, 0.7, 26.23], [-0.6, 2.56, 49.0], [-0.71, 6.24, 48.84], [-7.23, 4.45, 48.37], [-3.4, 4.43, 47.07], [-4.89, 2.5, 46.96], [-10.59, 2.49, 46.97], [-9.05, 4.42, 46.79], [-1.96, 4.26, 45.07], [-0.62, 2.34, 44.98], [-0.69, 6.41, 44.96], [-3.49, 4.47, 43.15], [-9.07, 4.26, 43.13], [-4.75, 2.34, 43.07], [-0.58, 2.46, 41.28], [-2.1, 0.53, 41.22], [-2.1, 4.4, 41.14], [-0.58, 6.34, 41.07], [-4.74, 6.21, 39.28], [-3.45, 4.26, 39.23], [-9.11, 4.47, 39.2], [-0.69, 2.54, 37.38], [-0.65, 6.19, 37.36], [-7.56, 4.27, 37.3], [-3.39, 4.4, 35.52], [-4.91, 2.47, 35.45], [-10.52, 2.47, 35.37], [-9.0, 4.4, 35.3], [-1.94, 4.27, 33.51], [-0.64, 2.32, 33.46], [-0.69, 6.41, 33.43], [-3.63, 4.59, 31.71], [-9.07, 4.21, 31.63], [-4.76, 2.38, 31.52], [-0.66, 2.86, 29.52], [-2.0, 0.78, 29.74], [-2.39, 4.62, 29.66], [-0.66, 6.42, 29.57], [-5.37, 5.25, 26.83], [-3.35, 4.22, 27.56], [-8.89, 4.44, 27.45], [-6.22, 6.43, 49.0], [-6.32, 2.37, 48.84], [-1.62, 0.58, 48.37], [-9.02, 0.56, 47.07], [-10.5, 6.37, 46.96], [-4.98, 6.36, 46.97], [-3.43, 0.55, 46.79], [-7.57, 0.39, 45.07], [-6.24, 6.22, 44.98], [-6.31, 2.54, 44.96], [-9.11, 0.6, 43.15], [-3.46, 0.39, 43.13], [-10.36, 6.21, 43.07], [-6.19, 6.34, 41.28], [-7.71, 4.41, 41.22], [-7.71, 0.53, 41.14], [-6.2, 2.47, 41.07], [-10.36, 2.34, 39.28], [-9.06, 0.39, 39.23], [-3.49, 0.6, 39.2], [-6.3, 6.41, 37.38], [-6.26, 2.32, 37.36], [-1.94, 0.4, 37.3], [-9.0, 0.53, 35.52], [-10.52, 6.34, 35.45], [-4.9, 6.34, 35.37], [-3.39, 0.53, 35.3], [-7.55, 0.4, 33.51], [-6.26, 6.19, 33.46], [-6.3, 2.54, 33.43], [-9.01, 0.5, 31.58], [-3.25, 0.6, 31.74], [-10.35, 6.15, 31.54], [-6.17, 6.0, 29.2], [-7.92, 4.28, 29.6], [-7.5, 0.28, 29.62], [-6.24, 2.39, 29.53], [-11.14, 4.03, 27.47], [-9.38, 0.63, 28.26], [-3.73, 0.37, 28.22]], "largest_force_eV_per_A": 0.037}, "notes_on_the_results": {"warnings": ["Alone, the slab of Si₃N₄ has states deep in its gap, as a face that isn't fully reconstructed does. Its bare levels, the dipole and the work may therefore be far from a real surface's, and so may the line-up where the crystals hardly bond.", "The joined cell has rearranged, moving an atom of Ga in Ga₂Se₃ by 1.9 Å, and another search could end elsewhere.", "The crystals have begun to react or mix, and the values include that. These atoms have lost at least half of their shortest bonds to their own crystal, and are bonded to the other: 2 Se of Ga₂Se₃ (from Ga to Si)."]}, "run_times": ["structure search with the learned potential PET-MAD and D3 (248 atoms): 860 s on 16 vCPUs (Intel Xeon).", "r²SCAN+rVV10 potentials and edges of a bulk crystal in our DFT code, 2 runs (10 to 28 atoms): 8 to 39 s each on 16 vCPUs (AMD EPYC).", "HSE06 band edges of a bulk crystal in our DFT code, 2 runs (10 to 28 atoms): 12 to 19 s each on 16 vCPUs (AMD EPYC).", "r²SCAN+rVV10 relaxation of a slab in our DFT code, 6 runs (80 to 248 atoms): 65 to 2,389 s each on 16 vCPUs (AMD EPYC).", "r²SCAN+rVV10 single point of a slab in our DFT code, 5 runs (80 to 248 atoms): 54 to 733 s each on 16 vCPUs (AMD EPYC, Intel Xeon)."]}